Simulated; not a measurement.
{"formula": "Sr5Ag3", "space_group": "I4/mcm", "property": "plasma frequency and Fermi velocity", "method": {"name": "r²SCAN", "program": "The DFT code and BoltzTraP2 26.3.1", "known_error": "In our tests on 28 metals, its plasma frequencies missed the measured ones by 13% in the median and were mostly too high, most of all in the magnets Fe and FeSn, at 1.7 and 2.6 times the measured."}, "notes": ["BoltzTraP2 interpolated the bands from 1590 irreducible k-points. The sums over the Fermi surface are at 300 K, without spin–orbit coupling. The plasma frequency is Drude's, unscreened. All electrons are taken to have one mean free path λ, which isn't calculated. Correlations that make electrons heavier are left out."], "values": {"plasma_frequency_eV": 2.37, "rms_fermi_velocity_1e5_m_per_s": 3.54, "resistivity_times_mean_free_path_1e-16_ohm_m2": 33.1, "lowest_plasma_frequency_eV": 2.25, "highest_plasma_frequency_eV": 2.42, "resistivity_times_mean_free_path_along_best_axis_1e-16_ohm_m2": 31.6, "resistivity_times_mean_free_path_along_worst_axis_1e-16_ohm_m2": 36.6}, "structure": {"cell": {"a": 8.423, "c": 16.18}, "sites": [["Sr", "4c", 0, 0, 0], ["Sr", "16l", 0.1712, 0.6712, 0.1435], ["Ag", "4a", 0, 0, 0.25], ["Ag", "8h", 0.3808, 0.8808, 0]], "relaxed_in": "r²SCAN", "starting_structure": "a guess, made by putting other elements into another crystal's structure, and relaxing or resizing it with learned potentials"}, "ground_state": {"method": "r²SCAN", "program": "dft", "energy_above_hull_meV_per_atom": 4, "magnetic_order": "none"}, "notes_on_the_results": {"notes": ["The plasma frequency is 2.42 eV in the ab plane and 2.25 along c, with a root mean square of 2.37. On their own k-mesh, these sums have 0.61 states per eV and atom at the Fermi level.", "The resistivity times λ is 31.6 × 10⁻¹⁶ Ω m² in the ab plane and 36.6 along c, with a harmonic mean of 33.1."]}, "run_times": {"this_property": ["r²SCAN single point with band energies, 12 runs (16 atoms, 75 k-points): from 9 s (bands at 46 k-points) to 71 s (bands at 320 k-points) on 16 vCPUs (AMD EPYC), summing to 9.3 min.", "BoltzTraP2, band interpolation and Boltzmann transport, 6 runs (16 atoms): from 2 s (10 bands, 46 irreducible k-points) to 18 s (10 bands, 1,590 irreducible k-points) on 4 vCPUs (AMD EPYC), summing to 35 s.", "Together these used 2.5 vCPU-hours."]}}